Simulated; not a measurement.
{"series": "O replaced by S, on bare tetragonal SrTiO₃(001), TiO₂-ended", "what_changes": "the coverage", "about": "These values are gathered from the members' own records, and the series may have further members that aren't given here. A pair of members is compared in the methods that have both. The methods disagree on it if two put it in opposite orders, each by more than any stated margin, and it's otherwise too close to tell if one is within that margin. Signs are counted likewise. A percentage is null where the mean size is within the margin. Agreement between methods doesn't show that they're right.", "quantities": [{"quantity": "the mean energy of O(surface) + H₂S(g) → S(surface) + H₂O(g), in eV", "methods_and_checks": ["r²SCAN+rVV10, on the lowest structures that a search on learned potentials and DFT's relaxations found. A mean or a change counts from the starting surface. RPBE, rev-vdW-DF2 and HSE06 are single points on the r²SCAN+rVV10 structures and lattice, and of those only rev-vdW-DF2 has dispersion. The cell keeps the untreated lattice, so a modified layer can be strained. Energies have no zero-point, thermal or spin–orbit terms, and none is a barrier. These values haven't been checked against measurements."], "members": [{"member": "0.8 per nm², or 1/4 for each (1×1) cell of the unreconstructed face (a tetragonal cell, with twice the cubic one's area)", "note": "Back bonds broken in the cell, besides those of the atoms that were exchanged: 22. Added atoms that lie beneath a neighbour: 0. Atoms other than H, N, O, S and halogens that lie over 1.2 Å from the starting places that they best match: 1 Sr (up to 8.6 Å; 1 lifted by over 1.5 Å, and at most 3.7) and 2 Ti (up to 4.0 Å). New bonds among the surface's own atoms: 5 Ti–O and 5 Sr–O.", "r²SCAN+rVV10": 0.05, "RPBE": -2.18, "rev-vdW-DF2": -0.33, "HSE06": -1.28}, {"member": "2.5 per nm², or 3/4 for each (1×1) cell of the unreconstructed face (a tetragonal cell, with twice the cubic one's area)", "note": "Back bonds broken in the cell, besides those of the atoms that were exchanged: 18. Added atoms that lie beneath a neighbour: 0. Atoms other than H, N, O, S and halogens that lie over 1.2 Å from the starting places that they best match: 1 Sr (up to 8.5 Å; 1 lifted by over 1.5 Å, and at most 4.0) and 2 Ti (up to 4.1 Å). New bonds among the surface's own atoms: 3 Sr–O and 4 Ti–O.", "r²SCAN+rVV10": -0.19, "RPBE": -0.86, "rev-vdW-DF2": -0.24, "HSE06": -0.7}, {"member": "5.0 per nm², or 3/2 for each (1×1) cell of the unreconstructed face (a tetragonal cell, with twice the cubic one's area)", "note": "Back bonds broken in the cell, besides those of the atoms that were exchanged: 9. Added atoms that lie beneath a neighbour: 1. Atoms other than H, N, O, S and halogens that lie over 1.2 Å from the starting places that they best match: 1 Sr (up to 6.5 Å; 1 lifted by over 1.5 Å, and at most 3.3) and 2 Ti (up to 3.8 Å). New bonds among the surface's own atoms: 1 Ti–O. These changes count from a shifted, turned or mirrored copy of the starting surface, which is nearer to this structure.", "r²SCAN+rVV10": 0.01, "RPBE": -0.19, "rev-vdW-DF2": 0.01, "HSE06": -0.2}, {"member": "7.4 per nm², or 9/4 for each (1×1) cell of the unreconstructed face (a tetragonal cell, with twice the cubic one's area)", "note": "Back bonds broken in the cell, besides those of the atoms that were exchanged: 8. Added atoms that lie beneath a neighbour: 4. Atoms other than H, N, O, S and halogens that lie over 1.2 Å from the starting places that they best match: 1 Sr (up to 6.6 Å; 1 lifted by over 1.5 Å, and at most 3.3) and 3 Ti (up to 4.2 Å; 1 lifted by over 1.5 Å, and at most 1.8).", "r²SCAN+rVV10": 0.16, "RPBE": 0.06, "rev-vdW-DF2": 0.16, "HSE06": 0.03}, {"member": "9.9 per nm², or 3 for each (1×1) cell of the unreconstructed face (a tetragonal cell, with twice the cubic one's area)", "note": "Back bonds broken in the cell, besides those of the atoms that were exchanged: 20. Added atoms that lie beneath a neighbour: 6. Atoms other than H, N, O, S and halogens that lie over 1.2 Å from the starting places that they best match: 5 Sr (up to 3.0 Å; 4 lifted by over 1.5 Å, and at most 2.7) and 8 Ti (up to 2.8 Å; 4 lifted by over 1.5 Å, and at most 1.9). With so many moved, another matching of the atoms could give far fewer broken and new bonds. New bonds among the surface's own atoms: 8 Ti–O and 1 Sr–O.", "r²SCAN+rVV10": 0.16, "RPBE": 0.03, "rev-vdW-DF2": 0.15, "HSE06": 0.01}, {"member": "14.9 per nm², or 9/2 for each (1×1) cell of the unreconstructed face (a tetragonal cell, with twice the cubic one's area)", "note": "Back bonds broken in the cell, besides those of the atoms that were exchanged: 18. Added atoms that lie beneath a neighbour: 8. Atoms other than H, N, O, S and halogens that lie over 1.2 Å from the starting places that they best match: 5 Sr (up to 4.7 Å; 4 lifted by over 1.5 Å, and at most 4.4) and 8 Ti (up to 4.0 Å; 4 lifted by over 1.5 Å, and at most 3.4). With so many moved, another matching of the atoms could give far fewer broken and new bonds. New bonds among the surface's own atoms: 8 Ti–O.", "r²SCAN+rVV10": 0.25, "RPBE": 0.08, "rev-vdW-DF2": 0.23, "HSE06": 0.11}], "agreement": {"margin": 0.03, "all methods": {"on_each_member's_sign": {"agree": 2, "disagree": 1, "too_close_to_tell": 3}, "on_each_pair's_order": {"agree": 11, "disagree": 2, "too_close_to_tell": 2}}, "RPBE against r²SCAN+rVV10": {"on_each_member's_sign": {"agree": 3, "disagree": 1, "too_close_to_tell": 2}, "on_each_pair's_order": {"agree": 11, "disagree": 2, "too_close_to_tell": 2}, "mean_difference": -0.583, "mean_absolute_difference_as_percent_of_the_mean_size": 426.8, "mean_absolute_difference_in_changes_between_members_as_percent_of_their_mean_size": 445.7}, "rev-vdW-DF2 against r²SCAN+rVV10": {"on_each_member's_sign": {"agree": 4, "disagree": 1, "too_close_to_tell": 1}, "on_each_pair's_order": {"agree": 12, "disagree": 2, "too_close_to_tell": 1}, "mean_difference": -0.0767, "mean_absolute_difference_as_percent_of_the_mean_size": 56.1, "mean_absolute_difference_in_changes_between_members_as_percent_of_their_mean_size": 74.6}, "HSE06 against r²SCAN+rVV10": {"on_each_member's_sign": {"agree": 2, "disagree": 1, "too_close_to_tell": 3}, "on_each_pair's_order": {"agree": 12, "disagree": 2, "too_close_to_tell": 1}, "mean_difference": -0.412, "mean_absolute_difference_as_percent_of_the_mean_size": 301.2, "mean_absolute_difference_in_changes_between_members_as_percent_of_their_mean_size": 259.8}}}, {"quantity": "the rise of the vacuum level over the slab's inside, in eV", "methods_and_checks": ["r²SCAN+rVV10, on the lowest structures that a search on learned potentials and DFT's relaxations found. A mean or a change counts from the starting surface. RPBE, rev-vdW-DF2 and HSE06 are single points on the r²SCAN+rVV10 structures and lattice, and of those only rev-vdW-DF2 has dispersion. The cell keeps the untreated lattice, so a modified layer can be strained. Energies have no zero-point, thermal or spin–orbit terms, and none is a barrier. These values haven't been checked against measurements. A rebuilt layer's shift of levels depends on the structure that its search ended in, which all the methods share. In 76 such layers a second search moved it by a mean 22% (0.24 eV) in r²SCAN+rVV10, and by up to 2 eV, with a change of sign. It moved 78 plain overlayers' shifts by a mean 4%, and seven of those by 0.05 to 0.5 eV."], "members": [{"member": "0.8 per nm², or 1/4 for each (1×1) cell of the unreconstructed face (a tetragonal cell, with twice the cubic one's area)", "r²SCAN+rVV10": -0.7, "RPBE": -0.64, "rev-vdW-DF2": -0.7, "HSE06": -0.67}, {"member": "2.5 per nm², or 3/4 for each (1×1) cell of the unreconstructed face (a tetragonal cell, with twice the cubic one's area)", "r²SCAN+rVV10": -0.13, "RPBE": -0.06, "rev-vdW-DF2": -0.18, "HSE06": -0.1}, {"member": "5.0 per nm², or 3/2 for each (1×1) cell of the unreconstructed face (a tetragonal cell, with twice the cubic one's area)", "r²SCAN+rVV10": 0.85, "RPBE": 0.89, "rev-vdW-DF2": 0.74, "HSE06": 0.9}, {"member": "7.4 per nm², or 9/4 for each (1×1) cell of the unreconstructed face (a tetragonal cell, with twice the cubic one's area)", "r²SCAN+rVV10": 1.22, "RPBE": 1.23, "rev-vdW-DF2": 1.07, "HSE06": 1.3}, {"member": "9.9 per nm², or 3 for each (1×1) cell of the unreconstructed face (a tetragonal cell, with twice the cubic one's area)", "r²SCAN+rVV10": 0.9, "RPBE": 0.94, "rev-vdW-DF2": 0.77, "HSE06": 0.95}, {"member": "14.9 per nm², or 9/2 for each (1×1) cell of the unreconstructed face (a tetragonal cell, with twice the cubic one's area)", "r²SCAN+rVV10": 1.27, "RPBE": 1.26, "rev-vdW-DF2": 1.1, "HSE06": 1.35}], "agreement": {"margin": 0.03, "all methods": {"on_each_member's_sign": {"agree": 6, "disagree": 0}, "on_each_pair's_order": {"agree": 13, "disagree": 0, "too_close_to_tell": 2}}, "RPBE against r²SCAN+rVV10": {"on_each_member's_sign": {"agree": 6, "disagree": 0}, "on_each_pair's_order": {"agree": 14, "disagree": 0, "too_close_to_tell": 1}, "mean_difference": 0.035, "mean_absolute_difference_as_percent_of_the_mean_size": 4.5, "mean_absolute_difference_in_changes_between_members_as_percent_of_their_mean_size": 3.9}, "rev-vdW-DF2 against r²SCAN+rVV10": {"on_each_member's_sign": {"agree": 6, "disagree": 0}, "on_each_pair's_order": {"agree": 13, "disagree": 0, "too_close_to_tell": 2}, "mean_difference": -0.102, "mean_absolute_difference_as_percent_of_the_mean_size": 12.0, "mean_absolute_difference_in_changes_between_members_as_percent_of_their_mean_size": 8.4}, "HSE06 against r²SCAN+rVV10": {"on_each_member's_sign": {"agree": 6, "disagree": 0}, "on_each_pair's_order": {"agree": 15, "disagree": 0}, "mean_difference": 0.0533, "mean_absolute_difference_as_percent_of_the_mean_size": 6.3, "mean_absolute_difference_in_changes_between_members_as_percent_of_their_mean_size": 2.9}}}]}